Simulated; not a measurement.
{"title": "F dissolved in ZrN, between its sites and at its vacancies", "series": ["F in conducting nitrides, at vacancies", "F in conducting nitrides, between the sites", "Light impurities in ZrN, at N vacancies", "Light impurities in ZrN, at Zr vacancies", "Light impurities in ZrN, between the sites"], "method": "Plane-wave PAW DFT in VASP 6.6.1, in a neutral periodic cell of the ideal crystal, of fixed size, with no spin–orbit coupling. The supercells have no spin, though PBEsol tested the guest's main structures for a moment. The learned potentials PET-OMat-S 1.0 and PET-MAD-S 1.6 proposed structures and shaped the optimiser's steps, and give none of the values. r²SCAN relaxed them with quicker settings: a coarse 2×2×2 k-mesh, a smearing of 0.2 eV, a cutoff of 400 eV, and softer PAW datasets, some with fewer semicore shells. Those also gave the guest's force constants, by central differences with the host held still. Its final energies are single points at 500 eV, with the recommended or harder datasets, on a 6×6×6 mesh in the coarse mesh's density (Harris's energy), extrapolated from a smearing of 0.1 eV to none. For those each structure was given any symmetry that it had within 0.1 Å, and stretched to those datasets' lattice, which was relaxed at 800 eV. r²SCAN+rVV10, PBEsol and RPBE gave single points at those structures on the coarse mesh, stretched to each one's own lattice (for r²SCAN+rVV10 only to first order, by the pressure), and take r²SCAN's correction for the mesh and its force constants. Each relaxed its own gases and elements.", "search": "Each potential relaxed the guest from starts all over the crystal and within 2.8 Å of each vacancy, and shook the lowest forms. Forms with a neighbour of another element in the vacancy, and the guest at that neighbour's site, were also sought. r²SCAN screened the unlike low ones by single points, and relaxed the likeliest. A lower form can be missed, and the guest meets no other defect or guest. Twenty random cases were searched again, harder and from another seed but with the same potentials. They gave no lower interstitial, and one trap that was 0.04 eV lower. ", "definitions": "A solution energy is that of putting one guest atom in the crystal, in the lowest form found, and is positive where that costs energy. It's static unless it has the zero-point energies, of the guest and the gas alone. At a vacancy the guest may take the empty site or lie beside it, and the removed atom joins its own pure element (N₂ gas; hexagonal close-packed Zr), so those energies are lower in a crystal that is poor in that element, and the sites are not for one equilibrium. A binding energy is that gained when an interstitial guest meets a vacancy that is already there. A solubility is the guests per host atom in equilibrium with 1 bar of each named gas, for an ideal gas and guests that don't meet. Above about −2 it only says how far the guest's activity must fall for the solution to be dilute, and any compound that the guest forms with the host would cap it. Values at a temperature count the guest's own harmonic vibrations and its equivalent places, but not the host's vibrations, expansion, melting or changes of phase, which can be worth a decade or two. A relaxation volume is the defect's swelling of the crystal at a fixed shape: the rise in the cell's pressure times its volume, over the bulk modulus for an even scaling of the perfect crystal. A free crystal's can differ much where the crystal is anisotropic or its atoms shift under pressure, and a small one even in sign. The strain energy is roughly what the even swelling would release, and hasn't been taken off.", "known_errors": "We found no sound measurement for this sort of guest and host, so these values are unchecked. In tests, a still finer mesh moved solution and binding energies by up to 0.07 eV (6%) in eight cases, harder datasets at 600 eV by up to 0.04 eV (1%) in six, and a self-consistent density moved five solution energies by up to 0.03 eV (1%). Seventeen metals' vacancies were within 3% of a second program's. The fine mesh's own correction can be 0.6 eV (20 to 60%), so the other methods, which borrow it, aren't wholly independent. The cell's size wasn't tested. Relaxation volumes come from the coarse mesh, and were up to 12% off for five interstitials, and probably about 20% for copper's vacancy, though one doubtful test gave 50%.", "host": {"name": "ZrN", "structure": "rock salt", "space_group": "Fm-3m (225)", "r²SCAN lattice constants, Å": [4.586, 4.586, 4.586], "r²SCAN bulk modulus, under a uniform stretch with no relaxation, GPa": 263, "supercell": "128 sites, about 13 Å or more from their images", "formation energy, eV per atom": {"r²SCAN": -1.94, "r²SCAN+rVV10": -2.03, "PBEsol": -1.94, "RPBE": -1.55}, "r²SCAN mean Bader charges, e": {"Zr": 1.96, "N": -1.96}}, "forms": {"as an interstitial": {"solution energy, eV": {"from F₂ gas": {"static": {"r²SCAN": -0.21, "r²SCAN+rVV10": -0.28, "PBEsol": 0.31, "RPBE": 0.52}, "with zero-point energies": {"r²SCAN": -0.15, "r²SCAN+rVV10": -0.22, "PBEsol": 0.38, "RPBE": 0.59}}, "from HF, leaving H₂": {"static": {"r²SCAN": 2.61, "r²SCAN+rVV10": 2.54, "PBEsol": 3.11, "RPBE": 3.22}, "with zero-point energies": {"r²SCAN": 2.59, "r²SCAN+rVV10": 2.52, "PBEsol": 3.1, "RPBE": 3.21}}}, "agreement": "r²SCAN, r²SCAN+rVV10, PBEsol and RPBE put the static solution energy from F₂ gas from -0.28 to 0.52 eV, a spread of 381% of r²SCAN's value, and differ on its sign.", "log₁₀ of the solubility in this form": {"under F₂": {"100 °C": {"r²SCAN": -2.5, "r²SCAN+rVV10": -1.6, "PBEsol": -9.6, "RPBE": -12.5}, "400 °C": {"r²SCAN": -3.6, "r²SCAN+rVV10": -3.0, "PBEsol": -7.5, "RPBE": -9.1}, "800 °C": {"r²SCAN": -4.0, "r²SCAN+rVV10": -3.7, "PBEsol": -6.4, "RPBE": -7.5}}, "under HF and H₂": {"100 °C": {"r²SCAN": -39.9, "r²SCAN+rVV10": -39.0, "PBEsol": -46.7, "RPBE": -48.2}, "400 °C": {"r²SCAN": -24.4, "r²SCAN+rVV10": -23.9, "PBEsol": -28.2, "RPBE": -29.0}, "800 °C": {"r²SCAN": -17.2, "r²SCAN+rVV10": -16.8, "PBEsol": -19.5, "RPBE": -20.1}}}, "r²SCAN's lowest form": {"form": "The guest lies 1.99 Å from the nearest site, which is one of N.", "guest's nearest atoms' distances, Å": {"Zr": [2.1, 2.1, 2.1, 2.1], "N": [2.24, 2.24, 2.24, 2.24]}, "guest's Bader charge, e": -0.82, "guest's Bader volume, Å³": 7.1, "quanta of the guest's vibrations, meV": [66, 66, 66], "relaxation volume, Å³": 11.0, "strain energy of the fixed cell, eV": 0.06, "atoms around the guest (x y z from it, Å)": "Zr -1.21 -1.21 1.21; Zr -1.21 1.21 -1.21; Zr 1.21 -1.21 -1.21; Zr 1.21 1.21 1.21; N -1.29 -1.29 -1.29; N -1.29 1.29 1.29; N 1.29 -1.29 1.29; N 1.29 1.29 -1.29"}}, "at the N vacancy": {"lone vacancy's formation energy, eV": {"r²SCAN": 3.48, "r²SCAN+rVV10": 3.66, "PBEsol": 3.41, "RPBE": 2.63}, "solution energy, with the making of the vacancy, eV": {"from F₂ gas": {"static": {"r²SCAN": 0.28, "r²SCAN+rVV10": 0.37, "PBEsol": 0.37, "RPBE": 0.06}, "with zero-point energies": {"r²SCAN": 0.29, "r²SCAN+rVV10": 0.38, "PBEsol": 0.38, "RPBE": 0.07}}, "from HF, leaving H₂": {"static": {"r²SCAN": 3.11, "r²SCAN+rVV10": 3.19, "PBEsol": 3.17, "RPBE": 2.76}, "with zero-point energies": {"r²SCAN": 3.03, "r²SCAN+rVV10": 3.11, "PBEsol": 3.1, "RPBE": 2.69}}}, "binding energy, eV": {"static": {"r²SCAN": 2.98, "r²SCAN+rVV10": 3.01, "PBEsol": 3.35, "RPBE": 3.1}, "with zero-point energies": {"r²SCAN": 3.04, "r²SCAN+rVV10": 3.07, "PBEsol": 3.4, "RPBE": 3.15}}, "agreement": "r²SCAN, r²SCAN+rVV10, PBEsol and RPBE put the static binding energy from 2.98 to 3.35 eV, a spread of 12% of r²SCAN's value.", "log₁₀ of the vacancies per host atom that would trap half of the guests": {"100 °C": {"r²SCAN": -41.6, "r²SCAN+rVV10": -41.9, "PBEsol": -46.5, "RPBE": -43.1}, "400 °C": {"r²SCAN": -23.5, "r²SCAN+rVV10": -23.7, "PBEsol": -26.2, "RPBE": -24.4}, "800 °C": {"r²SCAN": -15.2, "r²SCAN+rVV10": -15.3, "PBEsol": -16.9, "RPBE": -15.7}}, "in r²SCAN": {"form": "The guest is on a site of N, 0.0 Å from its centre.", "guest's nearest atoms' distances, Å": {"Zr": [2.46, 2.46, 2.46, 2.46, 2.46, 2.46]}, "guest's Bader charge, e": -0.93, "guest's Bader volume, Å³": 10.8, "quanta of the guest's vibrations, meV": [28, 28, 28], "relaxation volume, Å³": 3.7, "strain energy of the fixed cell, eV": 0.01, "atoms around the guest (x y z from it, Å)": "Zr -2.46 0.00 0.00; Zr 0.00 -2.46 0.00; Zr 0.00 0.00 2.46; Zr 0.00 0.00 -2.46; Zr 0.00 2.46 0.00; Zr 2.46 0.00 0.00; N 0.00 2.28 2.28; N 0.00 -2.28 -2.28; N 2.28 0.00 2.28; N 2.28 -2.28 0.00; N -2.28 0.00 -2.28; N -2.28 2.28 0.00; N 2.28 2.28 0.00; N 2.28 0.00 -2.28; N 0.00 2.28 -2.28; N -2.28 -2.28 0.00; N -2.28 0.00 2.28; N 0.00 -2.28 2.28"}}, "at the Zr vacancy": {"lone vacancy's formation energy, eV": {"r²SCAN": 2.6, "r²SCAN+rVV10": 2.85, "PBEsol": 3.43, "RPBE": 2.4}, "solution energy, with the making of the vacancy, eV": {"from F₂ gas": {"static": {"r²SCAN": 0.92, "r²SCAN+rVV10": 1.07, "PBEsol": 2.17, "RPBE": 1.45}, "with zero-point energies": {"r²SCAN": 0.97, "r²SCAN+rVV10": 1.11, "PBEsol": 2.22, "RPBE": 1.5}}, "from HF, leaving H₂": {"static": {"r²SCAN": 3.75, "r²SCAN+rVV10": 3.89, "PBEsol": 4.97, "RPBE": 4.15}, "with zero-point energies": {"r²SCAN": 3.71, "r²SCAN+rVV10": 3.85, "PBEsol": 4.93, "RPBE": 4.12}}}, "binding energy, eV": {"static": {"r²SCAN": 1.46, "r²SCAN+rVV10": 1.5, "PBEsol": 1.57, "RPBE": 1.47}, "with zero-point energies": {"r²SCAN": 1.48, "r²SCAN+rVV10": 1.52, "PBEsol": 1.59, "RPBE": 1.49}}, "agreement": "r²SCAN, r²SCAN+rVV10, PBEsol and RPBE put the static binding energy from 1.46 to 1.57 eV, a spread of 8% of r²SCAN's value.", "log₁₀ of the vacancies per host atom that would trap half of the guests": {"100 °C": {"r²SCAN": -21.0, "r²SCAN+rVV10": -21.5, "PBEsol": -22.5, "RPBE": -21.2}, "400 °C": {"r²SCAN": -12.2, "r²SCAN+rVV10": -12.5, "PBEsol": -13.0, "RPBE": -12.3}, "800 °C": {"r²SCAN": -8.1, "r²SCAN+rVV10": -8.3, "PBEsol": -8.6, "RPBE": -8.2}}, "in r²SCAN": {"form": "The guest lies 1.37 Å from the nearest site, which is one of Zr. Site with no atom of its own within 0.7 Å: Zr (1.4 Å from the guest).", "guest's nearest atoms' distances, Å": {"Zr": [2.18, 2.18, 2.18], "N": [2.23, 2.23, 2.23, 2.61]}, "guest's Bader charge, e": -0.76, "guest's Bader volume, Å³": 9.6, "quanta of the guest's vibrations, meV": [40, 58, 58], "relaxation volume, Å³": 3.5, "strain energy of the fixed cell, eV": 0.01, "atoms around the guest (x y z from it, Å)": "Zr 0.80 1.43 1.43; Zr -1.43 1.43 -0.80; Zr -1.43 -0.80 1.43; N 0.92 1.81 -0.92; N 0.92 -0.92 1.81; N -1.81 -0.92 -0.92; N -1.51 1.51 1.51; N 3.16 -0.78 -0.78; N 0.78 -0.78 -3.16; N 0.78 -3.16 -0.78; Zr 3.06 -0.80 1.46; Zr -1.46 -0.80 -3.06; Zr 3.06 1.46 -0.80; Zr 0.80 1.46 -3.06; Zr -1.46 -3.06 -0.80; Zr 0.80 -3.06 1.46"}}}, "run_times": ["a perfect crystal, relaxed in r²SCAN in VASP, 3 runs (2 atoms): 53 to 218 s each on 32 vCPUs (AMD EPYC).", "a perfect crystal, relaxed in PBEsol in VASP, 2 runs (2 atoms): 59 to 96 s each on 32 vCPUs (AMD EPYC).", "a perfect crystal, relaxed in RPBE in VASP, 2 runs (2 atoms): 71 to 82 s each on 32 vCPUs (AMD EPYC).", "a perfect crystal, relaxed in r²SCAN+rVV10 in VASP, 2 runs (2 atoms): 97 to 293 s each on 32 vCPUs (AMD EPYC, Intel Xeon).", "a reference gas, relaxed in r²SCAN in VASP, with its vibrations, 4 runs (2 atoms): 197 to 355 s each on 16 vCPUs (AMD EPYC, Intel Xeon).", "a reference gas, relaxed in PBEsol in VASP, with its vibrations, 4 runs (2 atoms): 131 to 195 s each on 16 vCPUs (AMD EPYC, Intel Xeon).", "a reference gas, relaxed in RPBE in VASP, with its vibrations, 4 runs (2 atoms): 90 to 185 s each on 16 vCPUs (AMD EPYC).", "a reference gas, relaxed in r²SCAN+rVV10 in VASP, with its vibrations, 4 runs (2 atoms): 550 to 1,448 s each on 16 vCPUs (AMD EPYC).", "single points in r²SCAN and r²SCAN+rVV10 in VASP, with Bader charges by critic2, and r²SCAN's levels on the fine mesh, 7 runs (127 to 129 atoms): 3,616 to 8,353 s each on 32 vCPUs (AMD EPYC, Intel Xeon).", "a PBEsol single point in VASP, on the coarse mesh, 7 runs (127 to 129 atoms): 996 to 1,409 s each on 16 vCPUs (AMD EPYC, Intel Xeon).", "a RPBE single point in VASP, on the coarse mesh, 7 runs (127 to 129 atoms): 791 to 1,272 s each on 16 vCPUs (AMD EPYC, Intel Xeon).", "a search for forms and paths with the learned potential PET-OMat-S 1.0, which only proposes structures (129 atoms): 582 s on 8 vCPUs (AMD EPYC).", "a search for forms and paths with the learned potential PET-MAD-S 1.6, which only proposes structures (129 atoms): 714 s on 8 vCPUs (AMD EPYC).", "the choice of the next runs, with any further paths from the learned potential PET-OMat-S 1.0, 4 runs: 2 s each on 4 vCPUs (AMD EPYC, Intel Xeon).", "a r²SCAN single point in VASP, to screen a proposed structure, 13 runs (128 to 129 atoms): 727 to 1,252 s each on 16 vCPUs (AMD EPYC, Intel Xeon).", "a r²SCAN relaxation in VASP, with the guest's force constants, 3 runs (128 to 129 atoms): 3,340 to 4,181 s each on 32 vCPUs (AMD EPYC).", "a r²SCAN search for a saddle in VASP, with the guest's force constants and a descent to its ends (129 atoms): 7,182 s on 32 vCPUs (Intel Xeon).", "PBEsol single points in VASP, with and without spin, 4 runs (128 to 129 atoms): 2,640 to 3,099 s each on 16 vCPUs (AMD EPYC).", "a search for single sites' forms with the learned potential PET-MAD-S 1.6, which only proposes structures, 2 runs (127 atoms): 425 to 513 s each on 4 vCPUs (AMD EPYC).", "a search for single sites' forms with the learned potential PET-OMat-S 1.0, which only proposes structures, 2 runs (127 atoms): 421 to 538 s each on 4 vCPUs (AMD EPYC).", "a r²SCAN relaxation in VASP, 2 runs (127 atoms): 2,337 to 2,758 s each on 32 vCPUs (AMD EPYC).", "a search for the guest's forms at a vacancy with the learned potential PET-OMat-S 1.0, which only proposes structures, 4 runs (128 atoms): 103 to 166 s each on 8 vCPUs (AMD EPYC, Intel Xeon).", "a search for the guest's forms at a vacancy with the learned potential PET-MAD-S 1.6, which only proposes structures, 2 runs (128 atoms): 155 to 205 s each on 8 vCPUs (AMD EPYC)."]}